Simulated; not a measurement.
{"formula": "Y4SiSb2", "space_group": "I-42d", "property": "magnetic ordering temperature, exchange couplings and magnons", "method": {"name": "r²SCAN linear response, with a classical Monte Carlo", "program": "The DFT code and UppASD 6.0.2"}, "notes": ["The spins are turned slightly, with all the electrons free to relax, and the energy is mapped on E = −Σ J e·e over pairs of unit vectors, so a positive J favours parallel spins.", "The Curie–Weiss temperature is much rougher than an ordering temperature, and can have the wrong sign where couplings compete.", "A coupling's neighbours are the number of such pairs that an atom of its first site has, on average.", "The values leave out spin–orbit coupling."], "caution": "Some of these results are doubtful; see the notes after them.", "values": {"curie_temperature_K": 240, "mean_field_temperature_K": 336, "curie_weiss_temperature_K": 336, "model_keeps_the_order": true, "magnon_bandwidth_meV": 572, "mean_spins_with_what_they_induce_μB": {"Y": 0.46}, "chief_couplings": [{"pair": "Y–Y", "distance_Å": 3.34, "neighbours": 1, "J_meV": 13.7}, {"pair": "Y–Y", "distance_Å": 3.55, "neighbours": 1, "J_meV": 21.8}, {"pair": "Y–Y", "distance_Å": 3.64, "neighbours": 1, "J_meV": 6.5}, {"pair": "Y–Y", "distance_Å": 3.92, "neighbours": 2, "J_meV": 3.0}, {"pair": "Y–Y", "distance_Å": 4.11, "neighbours": 2, "J_meV": 6.4}, {"pair": "Y–Y", "distance_Å": 4.25, "neighbours": 2, "J_meV": 6.9}]}, "structure": {"cell": {"a": 8.963, "c": 9.242}, "sites": [["Y", "16e", 0.0695, 0.1909, 0.2966], ["Si", "4a", 0, 0, 0], ["Sb", "8d", 0.3847, 0.25, 0.125]], "relaxed_in": "r²SCAN+rVV10", "starting_structure": "a guess, made by putting other elements into a known structure and scaling its cell"}, "ground_state": {"method": "r²SCAN+rVV10", "program": "dft", "energy_above_hull_meV_per_atom": 44, "magnetic_order": "ferromagnetic"}, "notes_on_the_results": {"notes": ["No d or f shell in it has a moment of over 0.25 μB, so the model takes the atoms with the largest moments for its spins. Such moments needn't act as rigid spins, so its temperatures may be far off.", "In this calculation it is a metal.", "All of one atom's couplings add up to: Y +86.9 meV. The model fades them out between 12 and 24 Å, and each sum is of the faded ones, though the chief couplings are given whole.", "In the model this order is stable against every small turn, so no spiral, canting or other order lies lower.", "Moments this small change their size as they turn, which the model leaves out, so the temperatures may be wrong by a factor of two or more.", "The magnons are from linear spin-wave theory without anisotropy, and the stiffness D of ħω = Dq² is 495 meV Å², the geometric mean of three principal values that run from 340 to 1100. That is an exchange stiffness A of 2.0 pJ/m. But the long waves depend too much on distant couplings for that to be given as a value. The higher magnons would be broadened by the electrons' spin flips. The model holds these small moments at a fixed size, so its magnons may be far off.", "The response is on a k-mesh of 256 points, with a smearing of 0.1 eV.", "A metal's distant couplings converge slowly. In our test on 142 metals of up to 16 atoms, by the force theorem, a k-mesh 1.5 times as fine, with the couplings faded out by 36 Å, changed the mean-field temperature by a median 1%. It changed those stiffnesses and magnon speeds that we would give as values by a median 3%, and one in ten by over 14%, and it reversed the order's stability against small turns in 9 of the metals.", "The remaining notes are on the crystal's structure and ground state.", "DFT often gives a metal weak moments that the real one lacks, so this one's may not be real."]}, "run_times": {"this_property": ["r²SCAN single point (14 atoms, 45 k-points, spin-polarised, light settings): 18 s on 4 vCPUs (Intel Xeon).", "r²SCAN single point with exchange couplings (14 atoms, 256 k-points, spin-polarised): 23 min on 16 vCPUs (Intel Xeon).", "UppASD, classical Heisenberg Monte Carlo temperature scan with the model's ground state and spin waves (8 spins and 5,064 couplings per cell, supercells of some thousands of spins): 4.1 min on 4 vCPUs (AMD EPYC).", "Together these used 6.4 vCPU-hours."]}}